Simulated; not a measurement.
{"formula": "Fr2Ga2As2O7", "space_group": "Imm2", "property": "effective masses", "method": {"name": "r²SCAN without spin–orbit coupling or phonons, as the bare bands' conductivity masses, averaged over each edge's carriers at 300 K", "program": "The DFT code and BoltzTraP2 26.3.1"}, "notes": ["A carrier's mass is the harmonic mean over directions.", "The distance to the next band is the least at one k-point, among the states within 0.1 eV of the edge.", "Values are capped at 50 mₑ. A heavier mass is only rough, and the interpolation's noise can make it far too light.", "Coordinates of k are in the reciprocal axes of the conventional cell.", "The remaining notes are on the crystal's structure and ground state.", "Nearly all the compounds of Fr from which the hull is built are copies of like elements' compounds, so a missing competing phase is likelier than usual.", "The gap in r²SCAN is typically 20 to 30% too narrow, by our tests."], "caution": "Some of these results are doubtful; see the notes after them.", "structure": {"cell": {"a": 5.577, "b": 10.376, "c": 9.023}, "sites": [["Fr", "2a", 0, 0, 0], ["Fr", "2b", 0, 0.5, 0.1458], ["Ga", "4d", 0, 0.1616, 0.4073], ["As", "4d", 0, 0.294, 0.7292], ["O", "2a", 0, 0, 0.334], ["O", "4d", 0, 0.1574, 0.6121], ["O", "8e", 0.2382, 0.2426, 0.8453]], "relaxed_in": "r²SCAN", "starting_structure": "a guess, made by putting other elements into another crystal's structure, with its cell estimated from like compounds, by learned potentials and a fit to DFT's volumes"}, "values": {"electron_mass_mₑ": 0.95, "electron_masses_by_direction_mₑ": {"along a": 0.58, "along c": 1.3, "along b": 1.6}, "electron_density_of_states_mass_mₑ": 1.6, "effective_density_of_conduction_states_at_300_K_per_cm3": 4.9e+19, "conduction_bottom_at": "near k = (0, 0, 0.67)", "distance_to_the_next_conduction_band_eV": 0.73, "hole_mass_mₑ": 4.3, "hole_masses_by_direction_mₑ": {"along b": 1.6, "along a": 18, "along c": "over 50"}, "hole_density_of_states_mass_mₑ": 12, "effective_density_of_valence_states_at_300_K_per_cm3": 1e+21, "valence_top_at": "zone-boundary point k = (0.5, 0, 0.5)", "distance_to_the_next_valence_band_eV": 0.23}, "ground_state": {"method": "r²SCAN", "program": "dft", "energy_above_hull_meV_per_atom": 0, "magnetic_order": "none"}, "notes_on_the_results": {"notes": ["Holes, whose edge lies at the zone-boundary point k = (0.5, 0, 0.5): 1.59 mₑ along b, 17.6 along a and 210 along c, with a harmonic mean of 4.35. Their density-of-states mass, with all bands and valleys, is 12.0 mₑ. At the edge's own wavevector, the next band lies 0.41 eV lower. Among the states within 0.1 eV of the edge, that vertical distance falls to about 0.23 eV."], "on_the_method": {"known_error": "We have no test on bands as narrow as its holes', whose masses depend strongly on the functional, and whose real carriers often hop as small polarons, while in our tests the electrons' masses of 12 semiconductors were 8% off HSE06's."}}, "run_times": {"this_property": ["r²SCAN single point with band energies, 2 runs (13 atoms, 45 k-points): 20 s (bands at 1 k-point) and 62 s (bands at 51 k-points) on 4 vCPUs (Intel Xeon).", "r²SCAN single point with band energies, 4 runs (13 atoms, 45 k-points): from 37 s (bands at 250 k-points) to 62 s (bands at 320 k-points) on 16 vCPUs (Intel Xeon), summing to 3.2 min.", "BoltzTraP2, band interpolation and Boltzmann transport (13 atoms, 3 bands, 541 irreducible k-points): 4 s on 4 vCPUs (AMD EPYC).", "Together these used 57 vCPU-minutes."]}}